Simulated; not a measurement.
{"subject": "Diffusion of H along the Σ3 (112)[1-10] symmetric tilt boundary of Nb (bcc)", "series": ["Solutes and the host's own atoms diffusing along the Σ3 (112)[1-10] symmetric tilt boundary of Nb (bcc), in which the moving element changes", "Diffusion of H along grain boundaries of Nb (bcc), in which the boundary changes", "Diffusion of H along the Σ3 (112)[1-10] symmetric tilt boundary of metals, in which the host changes"], "method": "Plane-wave PAW r²SCAN, at a cutoff of 510 eV, with no spin–orbit coupling, zero-point energy, tunnelling or entropy. The periodic cell has 120 sites and one defect, 9.3 Å from its images. Its size is fixed, as are the atoms at its second boundary, 13.5 Å away. The perfect crystal's cell has 128 sites, and meshes that are about as dense. A learned potential proposed the defect's forms and the hops between them, some of several atoms at once, within about 4.5 Å of the boundary. An optimiser of ours then relaxed on r²SCAN's forces the forms that might be lowest, and the forms and saddles of the lowest routes, aiming at 0.03 eV/Å, on 5 k-points and with a Gaussian smearing of 0.25 eV. Those runs had no spin. Hops in which atoms pass from site to site in a ring round the cell were left out. Each relaxed hop was traced from end to end, in steps that move no atom by more than about 0.7 Å, so a short one may have no points but its ends and its top. No frequencies were calculated. Each energy is a single point on 25 k-points, with a search for lower electronic states, extrapolated from a smearing of 0.15 eV. There the program solves a few k-points and interpolates to the rest, and the search's trials take a coarser mesh. The other methods are such single points on r²SCAN's deciding structures, on 25 k-points, scaled to their own volume of Nb: PBEsol (480 eV, lengths × 0.99) and RPBE (480 eV, lengths × 1.0079). Lengths, charges and moments are r²SCAN's. A route is a chain of hops that carries H on without end, at least partly along the named direction, and its migration barrier is its highest point over that defect's lowest form. Each activation energy counts from the lowest state in its own cell, so where the boundary binds the mover it can have a higher one than the crystal and still carry more. An activation energy adds the cost of forming that defect from the lowest state of H in the same cell, with the host's atoms taken from or given to the perfect crystal. H was made to travel only as an interstitial.", "known_errors": "In random cases without a gap, a second search, twice as hard and on another potential, changed the easiest direction's value by 0.03 eV on average (2% of the mean value), and by over 0.1 eV in 4 of 32, and the other direction's by 0.02 eV on average (1% of the mean value), and by over 0.1 eV in 3 of 32. In tests, mostly of metals' grain boundaries, a new search in a cell of about twice the area changed the easiest direction's value by 0.15 eV on average (8% of the mean value), and by over 0.1 eV in 7 of 12, and the other direction's by 0.13 eV on average (6% of the mean value), and by over 0.1 eV in 3 of 11. One ordered boundary or interface at 0 K isn't a real one, which is more disordered and has many routes.", "lab_check": "This sort missed its lab check, of activation energies in metals. Differences between guests in one metal were off by 0.41 eV, or 148% of their measured size. Differences between metals' self-diffusion were off by 0.50 eV, or 54% of their measured size. Most guests' measurements are of the triple product, which includes segregation, and were compared with the route's top over the guest in the perfect crystal. The median of three of our higher-energy boundaries stood for a polycrystal. Each was taken in its easiest direction, though a real polycrystal needs the harder ones too.", "clean_boundary": {"method": "r²SCAN", "crystal": "bcc", "sigma": 3, "disorientation_deg": 60.0, "energy_J_m2": 0.239, "excess_volume_A": 0.03, "work_of_separation_J_m2": 4.81, "roomiest_hole_radius_A": 1.9, "roomiest_hole_radius_in_the_bulk_A": 1.85, "repeat_in_coincidence_cells": 1, "found_by": "A search of 4,471 trials on interatomic potentials, ranked by the learned PET-MAD, varied the grains' slide, the boundary's number of atoms and its repeat, at the crystal's composition. r²SCAN relaxed the lowest candidates, and this is the lowest of those that ended soundly, or the simplest that ties with it."}, "in_the_perfect_crystal": [{"defect": "H on a site", "searched": {"PET-MAD": {"starts": 5, "forms": 1}, "r²SCAN": {"forms": 1}}, "forms": [{"form": "A", "H": {"neighbours_A": {"Nb": [1.94, 2.25, 2.25, 2.26, 2.26]}, "next_atom_beyond_those_A": 3.66, "Voronoi_volume_A3": 14.3, "from_the_nearest_Nb_site_A": 1.45, "Bader_charge_e": -0.59}, "over_the_lowest_form_eV": {"r²SCAN": 0.0}}], "lowest_form_over_the_lowest_state_of_H_here_eV": {"r²SCAN": 2.5, "PBEsol": 2.51, "RPBE": 2.34}}, {"defect": "H as an interstitial", "searched": {"PET-MAD": {"starts": 18, "forms": 1, "paths": 11}, "r²SCAN": {"forms": 1, "paths": 3}}, "forms": [{"form": "A", "H": {"neighbours_A": {"Nb": [1.92, 1.92, 1.92, 1.92]}, "next_atom_beyond_those_A": 2.99, "Voronoi_volume_A3": 10.1, "Bader_charge_e": -0.7}, "over_the_lowest_form_eV": {"r²SCAN": 0.0}}], "lowest_form_over_the_lowest_state_of_H_here_eV": {"r²SCAN": 0.0, "PBEsol": 0.0, "RPBE": 0.0}, "main_hops": [{"hop": 1, "between_forms": ["A", "A"], "atoms_that_move_A": [["H", 1.16]], "H_at_the_top": {"neighbours_A": {"Nb": [1.86, 1.87, 1.91]}, "next_atom_beyond_those_A": 2.37, "Voronoi_volume_A3": 10.2, "Bader_charge_e": -0.68}, "top_over_its_two_ends_eV": {"r²SCAN": [0.15, 0.15]}, "top_over_the_lowest_form_eV": {"r²SCAN": 0.15}}], "lowest_route_in_any_direction": {"hops_in_a_repeat": 4, "repeat_A": 3.3, "highest_hop": 1, "migration_barrier_eV": {"r²SCAN": 0.15, "PBEsol": 0.15, "RPBE": 0.15}}}], "at_the_boundary": [{"defect": "H on a site", "searched": {"PET-MAD": {"starts": 15, "forms": 4}, "r²SCAN": {"forms": 3}}, "forms": [{"form": "A", "H": {"height_A": 3.19, "neighbours_A": {"Nb": [1.94, 2.21, 2.27, 2.27, 2.29]}, "next_atom_beyond_those_A": 3.66, "Voronoi_volume_A3": 14.3, "from_the_nearest_Nb_site_A": 1.42, "Bader_charge_e": -0.59}, "over_the_lowest_form_eV": {"r²SCAN": 0.0}}], "lowest_form_over_the_lowest_state_of_H_here_eV": {"r²SCAN": 2.24, "PBEsol": 2.25, "RPBE": 2.07}}, {"defect": "H as an interstitial", "searched": {"PET-MAD": {"starts": 60, "forms": 10, "paths": 320}, "r²SCAN": {"forms": 10, "paths": 4, "further_tops_looked_at": 12}}, "forms": [{"form": "A", "H": {"height_A": 0.51, "neighbours_A": {"Nb": [1.95, 1.95, 1.98, 2.0]}, "next_atom_beyond_those_A": 2.51, "Voronoi_volume_A3": 10.1, "Bader_charge_e": -0.68}, "over_the_lowest_form_eV": {"r²SCAN": 0.0}}, {"form": "B", "H": {"height_A": 4.74, "neighbours_A": {"Nb": [1.91, 1.92, 1.92, 1.92]}, "next_atom_beyond_those_A": 2.99, "Voronoi_volume_A3": 10.0, "Bader_charge_e": -0.7}, "over_the_lowest_form_eV": {"r²SCAN": 0.01}}, {"form": "C", "H": {"height_A": 4.41, "neighbours_A": {"Nb": [1.91, 1.92, 1.92, 1.92]}, "next_atom_beyond_those_A": 2.97, "Voronoi_volume_A3": 10.0, "Bader_charge_e": -0.7}, "over_the_lowest_form_eV": {"r²SCAN": 0.02}}, {"form": "D", "H": {"height_A": 3.38, "neighbours_A": {"Nb": [1.91, 1.91, 1.91, 1.92]}, "next_atom_beyond_those_A": 2.97, "Voronoi_volume_A3": 10.0, "Bader_charge_e": -0.69}, "over_the_lowest_form_eV": {"r²SCAN": 0.04}}], "lowest_form_over_the_lowest_state_of_H_here_eV": {"r²SCAN": 0.0, "PBEsol": 0.0, "RPBE": 0.0}, "main_hops": [{"hop": 1, "between_forms": ["B", "B"], "atoms_that_move_A": [["H", 2.35]], "H_at_the_top": {"height_A": 5.27, "neighbours_A": {"Nb": [1.86, 1.86, 1.91]}, "next_atom_beyond_those_A": 2.37, "Voronoi_volume_A3": 10.1, "Bader_charge_e": -0.68}, "top_over_its_two_ends_eV": {"r²SCAN": [0.15, 0.15]}, "top_over_the_lowest_form_eV": {"r²SCAN": 0.16}}, {"hop": 2, "between_forms": ["B", "B"], "atoms_that_move_A": [["H", 2.32]], "H_at_the_top": {"height_A": 4.98, "neighbours_A": {"Nb": [1.86, 1.86, 1.91]}, "next_atom_beyond_those_A": 2.37, "Voronoi_volume_A3": 10.1, "Bader_charge_e": -0.68}, "top_over_its_two_ends_eV": {"r²SCAN": [0.15, 0.15]}, "top_over_the_lowest_form_eV": {"r²SCAN": 0.16}}, {"hop": 3, "between_forms": ["B", "C"], "atoms_that_move_A": [["H", 2.0]], "H_at_the_top": {"height_A": 4.98, "neighbours_A": {"Nb": [1.86, 1.86, 1.91]}, "next_atom_beyond_those_A": 2.37, "Voronoi_volume_A3": 10.1, "Bader_charge_e": -0.68}, "top_over_its_two_ends_eV": {"r²SCAN": [0.15, 0.14]}, "top_over_the_lowest_form_eV": {"r²SCAN": 0.16}}, {"hop": 4, "between_forms": ["B", "C"], "atoms_that_move_A": [["H", 1.17]], "H_at_the_top": {"height_A": 4.5, "neighbours_A": {"Nb": [1.86, 1.86, 1.9]}, "next_atom_beyond_those_A": 2.38, "Voronoi_volume_A3": 10.1, "Bader_charge_e": -0.68}, "top_over_its_two_ends_eV": {"r²SCAN": [0.17, 0.16]}, "top_over_the_lowest_form_eV": {"r²SCAN": 0.18}}], "lowest_route_along_[1-10]": {"hops_in_a_repeat": 2, "repeat_A": {"[1-10]": 4.67, "[11-1]": 0.0}, "highest_hop": 2, "migration_barrier_eV": {"r²SCAN": 0.16, "PBEsol": 0.18, "RPBE": 0.16}}, "lowest_route_along_[11-1]": {"hops_in_a_repeat": 2, "repeat_A": {"[1-10]": 0.0, "[11-1]": 2.86}, "highest_hop": 4, "migration_barrier_eV": {"r²SCAN": 0.18, "PBEsol": 0.21, "RPBE": 0.18}}}], "result": {"in the perfect crystal": {"carried_in_r²SCAN_by": "H as an interstitial", "activation_energy_eV": {"r²SCAN": 0.15, "PBEsol": 0.15, "RPBE": 0.15}}, "along [1-10]": {"carried_in_r²SCAN_by": "H as an interstitial", "activation_energy_eV": {"r²SCAN": 0.16, "PBEsol": 0.18, "RPBE": 0.16}}, "along [11-1]": {"carried_in_r²SCAN_by": "H as an interstitial", "activation_energy_eV": {"r²SCAN": 0.18, "PBEsol": 0.21, "RPBE": 0.18}}, "segregation_energy_eV_negative_if_bound": {"r²SCAN": 0.03, "PBEsol": 0.0, "RPBE": 0.02}, "easiest_top_over_the_lowest_state_in_the_perfect_crystal_eV": {"r²SCAN": 0.19, "PBEsol": 0.18, "RPBE": 0.18}, "easiest_direction_less_the_perfect_crystal_eV": {"r²SCAN": 0.01, "PBEsol": 0.04, "RPBE": 0.01}, "agreement": "In r²SCAN, PBEsol and RPBE the difference is within 0.05 eV of zero.", "with_the_segregation_energy_counted": {"about": "That difference plus the segregation energy is the change in the activation energy of the flux of H, while it's dilute and in equilibrium with the perfect crystal. A strongly bound one soon fills its sites, and then gains less.", "easiest_direction_less_the_perfect_crystal_eV": {"r²SCAN": 0.04, "PBEsol": 0.04, "RPBE": 0.04}, "agreement": "In r²SCAN, PBEsol and RPBE the difference is within 0.05 eV of zero."}, "log10_rates": {"about": "The common logarithm of (kT/h) exp(−E/kT), per second, with that activation energy as E. The prefactor is assumed, and entropies and correlation are left out, so it may be off by a few powers of ten.", "at_100_C": {"easiest direction": {"r²SCAN": 10.7, "PBEsol": 10.5, "RPBE": 10.7, "spread": 0.2}, "perfect crystal": {"r²SCAN": 10.9, "PBEsol": 10.9, "RPBE": 10.9, "spread": 0.0}}, "at_400_C": {"easiest direction": {"r²SCAN": 11.9, "PBEsol": 11.8, "RPBE": 11.9, "spread": 0.1}, "perfect crystal": {"r²SCAN": 12.0, "PBEsol": 12.0, "RPBE": 12.0, "spread": 0.0}}}}, "structures": {"of": "H as an interstitial, at the boundary, relaxed in r²SCAN", "cell_A": [[9.3435, 0.0, 0.0], [4.6718, 8.5826, 0.0], [0.0, 0.0, 27.026]], "boundary_at_z_A": 13.51, "symbols": "Nb Nb Nb Nb Nb Nb Nb Nb Nb Nb Nb Nb Nb Nb Nb Nb Nb Nb Nb Nb Nb Nb Nb Nb Nb Nb Nb Nb Nb Nb Nb Nb Nb Nb Nb Nb Nb Nb Nb Nb Nb Nb Nb Nb Nb Nb Nb Nb Nb Nb Nb Nb Nb Nb Nb Nb Nb Nb Nb Nb Nb Nb Nb Nb Nb Nb Nb Nb Nb Nb Nb Nb Nb Nb Nb Nb Nb Nb Nb Nb Nb Nb Nb Nb Nb Nb Nb Nb Nb Nb Nb Nb Nb Nb Nb Nb Nb Nb Nb Nb Nb Nb Nb Nb Nb Nb Nb Nb Nb Nb Nb Nb Nb Nb Nb Nb Nb Nb Nb Nb H", "lowest_form_A": [[0.0, 2.06, 0.68], [2.34, 0.63, 26.34], [4.67, 2.06, 0.68], [7.01, 0.63, 26.34], [4.67, 4.92, 0.68], [7.01, 3.49, 26.34], [4.67, 7.78, 0.68], [7.01, 6.35, 26.34], [9.34, 4.92, 0.68], [11.68, 3.49, 26.34], [9.34, 7.78, 0.68], [11.68, 6.35, 26.34], [2.34, 1.21, 2.06], [0.0, 0.27, 3.38], [2.33, 2.15, 4.73], [-0.01, 1.18, 6.07], [2.33, 0.22, 7.43], [-0.02, 2.12, 8.77], [2.32, 1.12, 10.1], [-0.01, 0.19, 11.43], [2.34, 2.12, 12.76], [-0.01, 0.8, 14.18], [2.32, 1.64, 15.59], [-0.02, 2.6, 16.9], [2.33, 0.71, 18.24], [-0.01, 1.68, 19.59], [2.33, 2.64, 20.95], [-0.0, 0.73, 22.29], [2.34, 1.71, 23.64], [0.0, 2.65, 24.96], [7.01, 1.21, 2.06], [4.67, 0.27, 3.38], [7.0, 2.15, 4.73], [4.66, 1.18, 6.07], [7.0, 0.22, 7.42], [4.66, 2.12, 8.77], [6.99, 1.14, 10.11], [4.66, 0.18, 11.43], [6.98, 2.22, 12.82], [4.65, 0.81, 14.19], [6.99, 1.66, 15.57], [4.66, 2.6, 16.9], [7.0, 0.72, 18.25], [4.66, 1.68, 19.59], [7.0, 2.63, 20.95], [4.67, 0.73, 22.29], [7.01, 1.7, 23.64], [4.67, 2.65, 24.96], [7.01, 4.07, 2.06], [4.67, 3.13, 3.38], [7.0, 5.01, 4.73], [4.66, 4.04, 6.07], [7.0, 3.08, 7.42], [4.66, 4.98, 8.76], [6.99, 3.99, 10.12], [4.65, 3.05, 11.44], [6.98, 5.06, 12.82], [4.67, 3.68, 14.19], [6.98, 4.51, 15.58], [4.67, 5.47, 16.91], [7.0, 3.57, 18.25], [4.67, 4.54, 19.6], [7.0, 5.49, 20.95], [4.67, 3.6, 22.3], [7.01, 4.57, 23.64], [4.67, 5.51, 24.96], [7.01, 6.93, 2.06], [4.67, 5.99, 3.38], [7.0, 7.87, 4.73], [4.67, 6.9, 6.07], [7.0, 5.94, 7.43], [4.66, 7.84, 8.76], [6.99, 6.84, 10.11], [4.65, 5.92, 11.43], [6.99, 7.9, 12.8], [4.65, 6.53, 14.19], [6.99, 7.38, 15.58], [4.66, 8.33, 16.9], [7.0, 6.43, 18.25], [4.67, 7.4, 19.6], [7.0, 8.35, 20.95], [4.67, 6.46, 22.3], [7.01, 7.43, 23.64], [4.67, 8.37, 24.96], [11.68, 4.07, 2.06], [9.34, 3.13, 3.38], [11.68, 5.01, 4.72], [9.34, 4.04, 6.07], [11.67, 3.09, 7.43], [9.33, 4.98, 8.77], [11.66, 4.01, 10.11], [9.32, 3.04, 11.43], [11.66, 5.1, 12.8], [9.29, 3.66, 14.19], [11.68, 4.55, 15.65], [9.33, 5.47, 16.91], [11.67, 3.58, 18.27], [9.34, 4.54, 19.6], [11.68, 5.5, 20.96], [9.34, 3.59, 22.29], [11.68, 4.57, 23.64], [9.34, 5.51, 24.96], [11.68, 6.93, 2.06], [9.34, 5.99, 3.38], [11.68, 7.87, 4.72], [9.34, 6.9, 6.07], [11.67, 5.94, 7.42], [9.34, 7.83, 8.76], [11.66, 6.87, 10.11], [9.33, 5.91, 11.44], [11.66, 7.95, 12.82], [9.32, 6.53, 14.19], [11.66, 7.38, 15.58], [9.33, 8.32, 16.9], [11.67, 6.45, 18.26], [9.34, 7.4, 19.6], [11.67, 8.36, 20.95], [9.34, 6.46, 22.3], [11.68, 7.43, 23.64], [9.34, 8.37, 24.96], [11.26, 3.56, 14.02]], "top_of_the_easiest_route_A": [[0.0, 2.06, 0.68], [2.34, 0.63, 26.34], [4.67, 2.06, 0.68], [7.01, 0.63, 26.34], [4.67, 4.92, 0.68], [7.01, 3.49, 26.34], [4.67, 7.78, 0.68], [7.01, 6.35, 26.34], [9.34, 4.92, 0.68], [11.68, 3.49, 26.34], [9.34, 7.78, 0.68], [11.68, 6.35, 26.34], [2.34, 1.21, 2.06], [0.02, 0.25, 3.38], [2.35, 2.15, 4.72], [0.02, 1.16, 6.06], [2.34, 0.22, 7.44], [-0.0, 2.12, 8.78], [2.31, 1.17, 10.13], [-0.03, 0.24, 11.46], [2.31, 2.26, 12.83], [-0.03, 0.84, 14.21], [2.31, 1.67, 15.59], [-0.02, 2.62, 16.91], [2.31, 0.72, 18.26], [-0.02, 1.69, 19.6], [2.32, 2.64, 20.95], [-0.01, 0.74, 22.3], [2.33, 1.71, 23.64], [-0.0, 2.65, 24.96], [7.01, 1.21, 2.06], [4.67, 0.27, 3.38], [7.02, 2.13, 4.7], [4.67, 1.2, 6.08], [7.0, 0.24, 7.42], [4.65, 2.16, 8.78], [6.98, 1.18, 10.14], [4.63, 0.25, 11.45], [6.98, 2.27, 12.85], [4.64, 0.83, 14.21], [6.98, 1.68, 15.59], [4.64, 2.62, 16.91], [6.98, 0.73, 18.26], [4.65, 1.69, 19.6], [7.0, 2.64, 20.95], [4.66, 0.74, 22.3], [7.0, 1.71, 23.64], [4.67, 2.65, 24.96], [7.01, 4.08, 2.06], [4.66, 3.13, 3.37], [7.0, 5.01, 4.73], [4.64, 4.06, 6.05], [7.06, 3.02, 7.34], [4.53, 5.08, 8.8], [7.01, 4.03, 10.19], [4.64, 3.1, 11.46], [6.99, 5.12, 12.87], [4.64, 3.7, 14.2], [6.98, 4.54, 15.6], [4.64, 5.48, 16.91], [6.98, 3.59, 18.26], [4.65, 4.55, 19.6], [7.0, 5.5, 20.95], [4.66, 3.6, 22.3], [7.0, 4.57, 23.64], [4.67, 5.51, 24.97], [7.01, 6.93, 2.06], [4.67, 5.98, 3.38], [7.02, 7.87, 4.74], [4.66, 6.9, 6.07], [6.99, 5.95, 7.44], [4.64, 7.88, 8.79], [6.97, 6.89, 10.15], [4.62, 5.97, 11.47], [6.98, 7.98, 12.84], [4.64, 6.56, 14.2], [6.98, 7.39, 15.59], [4.64, 8.34, 16.91], [6.98, 6.45, 18.26], [4.65, 7.41, 19.6], [7.0, 8.36, 20.95], [4.66, 6.46, 22.3], [7.0, 7.43, 23.64], [4.67, 8.37, 24.96], [11.67, 4.08, 2.06], [9.35, 3.12, 3.37], [11.66, 5.01, 4.72], [9.35, 4.03, 6.06], [11.67, 3.1, 7.43], [9.31, 5.0, 8.79], [11.63, 4.06, 10.14], [9.34, 3.09, 11.48], [11.65, 5.13, 12.84], [9.32, 3.7, 14.22], [11.65, 4.53, 15.59], [9.32, 5.48, 16.91], [11.66, 3.59, 18.26], [9.33, 4.55, 19.6], [11.67, 5.5, 20.96], [9.34, 3.6, 22.3], [11.68, 4.57, 23.64], [9.34, 5.51, 24.96], [11.68, 6.94, 2.06], [9.34, 5.99, 3.38], [11.68, 7.87, 4.72], [9.33, 6.91, 6.08], [11.62, 5.99, 7.43], [9.3, 7.88, 8.79], [11.62, 6.93, 10.15], [9.3, 5.96, 11.47], [11.64, 8.0, 12.85], [9.32, 6.56, 14.21], [11.65, 7.4, 15.59], [9.32, 8.34, 16.91], [11.66, 6.45, 18.26], [9.33, 7.41, 19.6], [11.67, 8.36, 20.95], [9.34, 6.46, 22.3], [11.68, 7.43, 23.64], [9.34, 8.37, 24.96], [-3.28, 4.05, 8.53]]}, "run_times": ["search for forms and paths on the learned potential PET-MAD, 12 runs (120 to 129 atoms): 3 to 189 s each on 8 vCPUs (AMD EPYC, Intel Xeon).", "search for forms and paths on the learned potential PET-MAD (121 atoms): 2,239 s on 16 vCPUs (AMD EPYC).", "force constants on the learned potential PET-MAD, from which DFT's optimiser starts, 8 runs (120 to 121 atoms): 35 to 156 s each on 8 vCPUs (AMD EPYC, Intel Xeon).", "r²SCAN relaxations of forms, paths and saddles in the DFT code, 10 runs (120 to 121 atoms): 13 to 92 s each on one H100.", "r²SCAN single point, with a search for lower electronic states, in the DFT code, 13 runs (120 to 129 atoms): 36 to 60 s each on one H100.", "PBEsol stresses of the perfect crystal, for its lattice, in the DFT code (1 atoms): 9 s on 16 vCPUs (AMD EPYC).", "PBEsol single point, with a search for lower electronic states, in the DFT code, 12 runs (120 to 129 atoms): 15 to 35 s each on one H100.", "RPBE stresses of the perfect crystal, for its lattice, in the DFT code (1 atoms): 7 s on 16 vCPUs (AMD EPYC).", "RPBE single point, with a search for lower electronic states, in the DFT code, 12 runs (120 to 129 atoms): 18 to 44 s each on one H100.", "r²SCAN relaxations of forms, paths and saddles in the DFT code, 5 runs (128 to 129 atoms): 348 to 1,616 s each on 8 vCPUs (AMD EPYC 9755).", "r²SCAN single point, with a search for lower electronic states, in the DFT code (128 atoms): 33 s on one H200."]}